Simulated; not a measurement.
{"reaction": "Ir(MeCp) + Cl2 → Ir(MeCp)Cl2", "what": "Oxidative addition in the gas: the metal inserts into the Cl–Cl bond of Cl2.", "abbreviations": {"MeCp": "methylcyclopentadienyl, C6H7"}, "about": "One reaction of two uncharged molecules in the gas. The first is a precursor for atomic layer or chemical vapour deposition, a fragment of one or the product of its earlier exchanges, and the other a co-reactant, etchant, by-product or radical that it may meet. Such reactions run where doses overlap, and are only analogues of those on a surface. The reaction was listed by rule, so the same pair may react faster in another way, and its molecules may never have been made. Each is taken as a monomer, though some, such as BH3 and many of Al's, dimerise. Formulas show which atoms are joined, and no multiple bonds.", "method": {"program": "PySCF 2.15.1, in Gaussian basis sets with density fitting. Elements beyond Kr have scalar-relativistic core potentials, and lighter ones no relativity.", "search": "The learned potential OrbMol-v2 searched each molecule's shapes, conformers and spins. It sought the path from random guesses with the bonds half made, and by drawing the free molecules together, and followed each saddle down on both sides. Isomers of one complex are taken to interconvert freely.", "structures": "The lowest few forms of each molecule and the lowest path's saddles were relaxed in ωB97X-D3(BJ), in def2-TZVP with def2-SVP on C and H. So were that path's intermediates, and the reactants' complex and the deepest one where the potential binds them by over 34 kJ/mol, in one whole spin. That functional also gave the harmonic vibrations (by finite differences), the dipoles, the Mayer bond orders and the Hirshfeld charges, whose free atoms are spherical, spin-restricted Hartree–Fock ones.", "energies": "Single points on those structures in def2-TZVPD, with no counterpoise correction. ωB97M-V is the main method, and each molecule has the spin that is lowest in it. Open shells are unrestricted, and so is a singlet saddle, pair's complex or molecule with a partly filled d shell, where ωB97X-D3(BJ) finds that lower. Those states were tested for stability only in that functional, from which the others start. The d⁰ molecules of Cr, Ru and Os were tested too, unless a doubt says otherwise, but are taken as open shells only where all four functionals prefer that by 8 kJ/mol or more, since exact exchange favours it. Other singlet molecules are restricted and untested. r²SCAN has no exact exchange, and usually puts barriers too low. Spin–orbit coupling is left out, but for the levels of free O, OH and halogen atoms, which are from separate first-order PBE0 runs in our DFT code.", "CCSD(T)": "On restricted Hartree–Fock orbitals with a frozen core, in def2-TZVPP, plus MP2's change on going to def2-QZVPP. It isn't extrapolated to a complete basis. Transition metals' outer s and p shells, and the d shells of Ga to Br and In to I, are correlated in these valence bases with no counterpoise correction, which overbinds their saddles and complexes (by up to 26 kJ/mol, or 39%, in a few tests in MP2).", "thermal_terms": "Ideal gases at 1 bar, of rigid rotors with unscaled harmonic vibrations, each in one conformer. The entropy of modes under about 100 cm⁻¹ is damped by Grimme's formula. All the methods share these terms.", "rates": "Transition-state theory from the free reactants over each saddle, with Eckart's tunnelling. That is in series with their meeting, as hard spheres 5 Å across, and with the products' parting, by detailed balance with such a meeting (or for a single product, with its falling apart at kT/h). They're forward rates, in the limit of high pressure, with any complex in a steady state. An error of 10 kJ/mol changes one eightfold at 300 °C. The shared entropies' error can be tenfold too, and isn't in the spread."}, "known_errors": ["Against measurements on small molecules, ωB97M-V missed three of our five marks. Its reaction enthalpies are off by 7 kJ/mol on average (8%) in 27 cases with no transition metal, which passed, and by 20 (24%) in 14 with one, which missed. Its 16 rates of abstraction are off threefold on average, which passed. Its 12 other rates are off twentyfold, and their changes between like cases by 106%, which missed. The worst are its only two of transition metals: Ti(NMe2)4 with NH3 is ten million times too slow, for no known reason, and Fe(CO)4 with H2, which changes spin, 20,000 times too fast. Its 20 activation energies are off by 7 kJ/mol (42%), which missed. In that order CCSD(T), which lacks that Ti case, is off by 6%, 16%, elevenfold, eightfold and 21%. Four more cases have no calculated rate. Nearly all the rates are of silanes and germanes, and none is of Mo, W, Ru, Rh or Ir, nor of an exchange between centres, a silylation, an addition to an oxo or a transfer of O.", "In 47 random cases with a rate, most of them small, a separate search from other random starts gave one over ten times higher in 1 (2%), by 300,000 times, and over ten times lower in 2.", "DFT refines only the potential's lowest saddle for a stage, unless that fails. "], "molecules": {"Ir(MeCp)": {"spin": "triplet", "other_spins_over_it_kJ_mol": {"singlet": {"ωB97M-V": 32.2, "PW6B95-D3(BJ)": 19.5, "PBE0-D3(BJ)": 25.1, "r²SCAN-D4": 26.0}}, "charges_e": ["Ir +0.03"], "dipole_D": 0.5, "symmetry_number": 1}, "Cl2": {"spin": "singlet", "reacting_bonds": ["Cl–Cl 1.98 Å, order 1.10"], "charges_e": ["Cl -0.00"], "dipole_D": 0.0, "symmetry_number": 2}, "Ir(MeCp)Cl2": {"spin": "singlet", "reacting_bonds": ["Ir–Cl 2.28 Å, order 0.90"], "charges_e": ["Ir +0.23"], "dipole_D": 8.12, "symmetry_number": 1}}, "the_parted_bond_in_the_product": "Cl–Cl 3.22 Å, order 0.00", "reaction_enthalpy_at_298_K_kJ_mol": {"ωB97M-V": -582.1, "PW6B95-D3(BJ)": -588.2, "PBE0-D3(BJ)": -591.3, "r²SCAN-D4": -603.0, "CCSD(T)": -607.1, "range": "25.0 kJ/mol, 4% of their mean size", "signs": "agree"}, "of_which_zero_point_kJ_mol": 10.5, "reaction_entropy_at_298_K_J_mol_K": -170.4, "ωB97M-V_reaction_free_energy_at_1_bar_kJ_mol": {"100 °C": -518.0, "200 °C": -500.3, "300 °C": -482.6, "400 °C": -465.0}, "paths": [{"whole_spin": "singlet", "tries": 72, "path": "The lowest found. A lower one may exist.", "stages": [{"no_barrier": "On the potential the free reactants can fall together into the product with no barrier. ωB97X-D3(BJ) single points at 24 places on that approach, from +27 to -629 kJ/mol over those molecules in their lowest spins, show none over 4 kJ/mol, though one between two of them wouldn't show, and that functional and basis tend to bind more than ωB97M-V does."}]}, {"whole_spin": "triplet", "tries": 80, "path": "The lowest found. A lower one may exist.", "stages": [{"no_barrier": "On the potential the free reactants can fall together into the product with no barrier. ωB97X-D3(BJ) single points at 20 places on that approach, from +5 to -511 kJ/mol over those molecules in their lowest spins, show none over 4 kJ/mol, though one between two of them wouldn't show, and that functional and basis tend to bind more than ωB97M-V does."}], "lowest_complexes_found": [{"what": "the reactants' complex", "enthalpy_over_the_free_reactants_at_298_K_kJ_mol": {"ωB97M-V": -11.8, "PW6B95-D3(BJ)": -13.9, "PBE0-D3(BJ)": -15.4, "r²SCAN-D4": -22.7, "range": "10.9 kJ/mol, 68% of their mean size", "signs": "agree"}, "entropy_at_298_K_J_mol_K": -120.3, "parting": ["Cl–Cl 1.99 Å, order 1.08"], "forming": ["Ir–Cl 6.88 Å, order 0.00", "Ir–Cl 4.96 Å, order 0.00"], "charge_on_the_first_reactants_atoms_e": 0.0, "spin_on_them": 1.98}]}], "rates": {"whole_spin": "singlet", "no_saddle": "The methods enter only by the reaction's free energy, so their agreement says nothing of the rate's error.", "°C": [100, 200, 300, 400], "log10_rate_constant_cm3_per_molecule_and_s": {"hard spheres": [-9.5, -9.5, -9.4, -9.4]}, "ωB97M-V_log10_chance_per_collision": [0.0, 0.0, 0.0, 0.0], "ωB97M-V_limited_at_300_°C_by": "the reactants' meeting, so this is only a ceiling, and the need to line up can make the real rate far lower"}, "doubts": ["A single product has to lose its energy in collisions, so at a reactor's low pressure the rate can be far lower, or the product may fall apart in another way.", "An open 5d shell has strong spin–orbit coupling, which is left out, and can move these energies by tens of kJ/mol.", "Some of these results are doubtful; see the notes after them."], "notes_on_the_results": {"doubts": ["The rate is the singlet path's, which the reactants in their lowest spins can reach only by a change of spin. That crossing wasn't calculated, and can make it far slower."]}, "run_times": ["search over shapes, conformers and spins, with the learned potential OrbMol-v2, 3 runs (2 to 16 atoms): 12 to 100 s each on 4 vCPUs (AMD EPYC).", "ωB97X-D3(BJ) relaxations and vibrations, and single points in four functionals, in PySCF, 2 runs (14 to 16 atoms): 2,647 to 3,401 s each on 8 vCPUs (AMD EPYC).", "ωB97X-D3(BJ) relaxations and vibrations, and single points in four functionals, in PySCF (2 atoms): 15 s on 4 vCPUs (Intel Xeon).", "search for a reaction's path, with the learned potential OrbMol-v2, 2 runs (16 atoms): 253 to 324 s each on 16 vCPUs (AMD EPYC, Intel Xeon).", "ωB97X-D3(BJ) single points along a path, in PySCF, 2 runs (16 atoms): 643 to 3,039 s each on 8 vCPUs (AMD EPYC).", "ωB97X-D3(BJ) relaxation of a complex, its vibrations, and single points in four functionals, in PySCF (16 atoms): 3,167 s on 8 vCPUs (AMD EPYC).", "CCSD(T) in a triple-zeta basis, and MP2 in that and a quadruple-zeta one, in PySCF, 2 runs (14 to 16 atoms): 8,992 to 14,783 s each on 32 vCPUs (AMD EPYC).", "CCSD(T) in a triple-zeta basis, and MP2 in that and a quadruple-zeta one, in PySCF (2 atoms): 20 s on 4 vCPUs (AMD EPYC)."]}